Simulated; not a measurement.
{"material": "F-43m BeSe(100) on P6₃mc BeO(10-10)", "family": "junctions of semiconductors and insulators", "design": {"substrate": "BeO", "film": "BeSe", "fit": 1}, "method": "One abrupt interface between two stoichiometric slabs in vacuum, at 0 K, with the film strained to the substrate. Indices are on the axes of each space group's standard setting. Each crystal was relaxed beforehand in r²SCAN+rVV10 in VASP. The learned potential PET-MAD ranked its faces and endings, and with D3 chose the arrangement, and but for magnetic metals and some other magnets set the film's thinning and inner displacements and each slab's far face, which DFT holds as they are. r²SCAN+rVV10 in our DFT code (PAW, 480 eV, dipole correction) relaxed up to 6 Å on each side of the interface, and the same atoms of each slab alone, for up to three pairs of endings. The values are those of the pair with the highest work of separation less the cost of its two cuts, which is the potential's less what the bare slabs gain in DFT. Band edges are those of the unstrained bulk crystals in HSE06, plus any spin–orbit shift from r²SCAN in VASP, lined up by the atoms' potentials in each slab's middle, and followed to the interface along any field there.", "check_against_measurements": {"summary": "The valence offsets were compared with published measurements on 103 pairs, whatever face was measured, and the conduction offsets on 40, many of them derived from measured gaps. They were 0.91 and 0.93 eV off (root mean square). Half of the valence offsets were within 0.38 eV, but 19 missed by over 1 eV, and the worst by 3.9 eV. Sorted afterwards, those with a face that is said to be made neutral by a partly filled plane, or with a warning of a field, did no better than predicting no change, and those with a gap of over 6 eV were about 1.2 eV off. The work and the dipole are unchecked. About a fifth of the library was added after this comparison: most of its magnets, ordered alloys and semimetals, every crystal of over 24 atoms, and those with Pr, Nd or a noble gas.", "properties": {"valence offset": {"bar": "missed, with a mean error in a change of 0.92 eV, against a bar of 0.35 and 1.76 for predicting no change", "least_change_taken_as_resolved": "0.95 eV"}, "conduction offset": {"bar": "missed, with a mean error in a change of 0.70 eV, against a bar of 0.35 and 1.42 for predicting no change", "least_change_taken_as_resolved": "0.95 eV"}}}, "known_limit": "Our DFT code often warns that a k-mesh, which is shifted off Γ, lacks the crystal's symmetry. For 107 bulk crystals with that warning, the HSE06 gaps were within 0.1 eV of VASP's. Its effect on the slabs is untested.", "warnings": ["Nothing tests how far the two crystals would react in time, or whether this interface could be grown. Other faces, endings or oxygen contents can give very different values."], "caution": "Some of these results are doubtful; see the notes after them.", "substrate": {"formula": "BeO", "space_group": "P6_3mc", "lattice_lengths_A": [2.689, 2.689, 4.366], "face": "(10-10)", "cells_in_the_ending": 1, "outer_planes_before_relaxing": "BeO, BeO at 0.8 Å, BeO at 2.3 Å", "on_the_relaxed_bare_face": "each element's outermost atom lies at a depth of 0.0 Å for O and 0.2 Å for Be", "hse06_gap_eV": 9.59, "r2scan_rvv10_gap_without_spin_orbit_coupling_eV": 8.51, "spin_orbit_coupling_included": false, "bare_ionisation_energy_eV": 8.48, "bare_electron_affinity_eV": -1.11}, "film": {"formula": "BeSe", "space_group": "F-43m", "lattice_lengths_A": [5.156, 5.156, 5.156], "face": "(100)", "cells_in_the_ending": 2, "outer_planes_before_relaxing": "Be, Se₂ at 1.3 Å, Be₂ at 2.6 Å", "on_the_relaxed_bare_face": "each element's outermost atom lies at a depth of 0.0 Å for Be and 0.0 Å for Se", "note": "The lattice lengths are the unstrained crystal's, and the bare levels the strained film's.", "hse06_gap_eV": 3.34, "r2scan_rvv10_gap_without_spin_orbit_coupling_eV": 3.06, "spin_orbit_coupling_included": true, "bare_ionisation_energy_eV": 6.23, "bare_electron_affinity_eV": 2.89}, "fit": "6 cells of BeSe(100) on 7 of BeO(10-10), with [010] along [1-21-3], in 82.2 Å² and 280 atoms; the film is strained by +4.0% and −0.9% in the plane and −1.1% along its normal", "values": {"valence_offset_eV": 3.9, "conduction_offset_eV": -2.36, "work_of_separation_J_per_m2": 0.76, "shortest_distance_across_A": 1.6, "interface_dipole_eV": 1.65, "alignment": "straddling (type I), with the lower conduction edge in BeSe and the higher valence edge in BeSe"}, "standard_errors": {}, "definitions": {"valence_offset_eV": "The film's valence edge less the substrate's.", "conduction_offset_eV": "The film's conduction edge less the substrate's.", "work_of_separation_J_per_m2": "The energy to part the interface into two relaxed slabs, with the film still strained.", "shortest_distance_across_A": "The shortest distance between an atom of the substrate and one of the film.", "interface_dipole_eV": "How far joining raises the film's levels against the substrate's, from where a common vacuum level puts them."}, "search": ["the learned potential PET-MAD, with D3's dispersion, relaxed 32 placings of 2 pairs of endings, and has a work of separation of 0.94 J/m² for this one", "BeO ends, before relaxing and in one cell of its face, in BeO, BeO at 0.8 Å, BeO at 2.3 Å", "BeSe(100) is made neutral by a partly filled outer plane, and ends, before relaxing and in 2 cells of its face, in Be, Se₂ at 1.3 Å, Be₂ at 2.6 Å"], "other_endings": ["in the same DFT with BeSe ending in Se, Be₂ at 1.3 Å, Se₂ at 2.6 Å, which ranks 0.70 J/m² behind: valence offset +0.75 eV, conduction offset −5.51 eV, dipole −0.07 eV and work of separation 0.19 J/m², with a bare ionisation energy of 7.65 eV for BeSe and Se–O nearest across (its joined cell's furthest atom, of Be, moved 0.49 Å)"], "bonding": "shortest distance across 1.60 Å (Be–O, the film's atom first); contacts within 1.17 times their covalent radii and 0.7 Å of both atoms' shortest: Be–O 4.9 per nm² at 1.60–1.75 Å, Be–Be 2.4 per nm² at 2.15–2.16 Å, Se–Be 4.9 per nm² at 2.30–2.52 Å", "structure": {"cell_A": [[2.689, 4.366, 0.0], [-13.443, 8.732, 0.0], [0.0, 0.0, 46.08]], "symbols": "Be O Be O Be O Be O Be O Be O Be O Be O Be O Be O Be O Be O Be O Be O Be O Be O Be O Be O Be O Be O Be O Be O Be O Be O Be O Be O Be O Be O Be O Be O Be O Be O Be O Be O Be O Be O Be O Be O Be O Be O Be O Be O Be O Be O Be O Be O Be O Be O Be O Be O Be O Be O Be O Be O Be O Be O Be O Be O Be O Be O Be O Be O Be O Be O Be O Be O Be O Be O Be O Be O Be O Be O Be O Be O Be O Be O Be O Be O Be O Be O Be O Be O Be O Be O Be O Be O Be O Be O Be O Be O Be O Be O Be O Be O Be O Be O Be O Be O Be Se Se Be Be Se Se Be Be Se Se Be Be Se Se Be Be Se Se Be Be Se Se Be Be Se Se Be Be Se Se Be Be Se Se Be Be Se Se Be Be Se Se Be Be Se Se Be Be Se Se Be Be Se Se Be Be Se Se Be Be Se Se Be Be Se Se Be Be Se Se Be Be Se Se Be Be Se Se Be Be Se Se Be", "substrate_atoms": 196, "positions_from_the_learned_potential_A": [[-10.76, 8.59, 6.99], [-10.76, 7.11, 6.77], [-9.41, 10.93, 7.4], [-9.41, 9.27, 7.47], [-12.1, 8.72, 9.09], [-9.41, 11.45, 9.06], [-8.07, 10.93, 9.81], [-8.07, 9.27, 9.82], [-10.75, 8.73, 11.37], [-10.75, 7.08, 11.37], [-9.41, 10.92, 12.15], [-9.41, 9.27, 12.15], [-12.1, 8.73, 13.7], [-9.41, 11.45, 13.7], [-8.07, 10.92, 14.48], [-8.07, 9.27, 14.48], [-10.75, 8.73, 16.03], [-10.75, 7.08, 16.03], [-9.41, 10.92, 16.81], [-9.41, 9.27, 16.81], [-12.11, 8.74, 18.36], [-9.41, 11.45, 18.39], [-10.75, 10.9, 19.1], [-10.75, 9.25, 19.15], [-10.82, 8.67, 20.7], [-10.78, 7.01, 20.77], [-9.43, 10.73, 21.27], [-9.4, 9.14, 21.49], [-8.07, 8.59, 6.99], [-8.07, 7.11, 6.77], [-9.41, 6.56, 7.4], [-6.72, 9.27, 7.47], [-9.41, 8.72, 9.09], [-9.41, 7.09, 9.06], [-8.07, 6.56, 9.81], [-5.38, 9.27, 9.82], [-8.07, 8.73, 11.37], [-8.07, 7.08, 11.37], [-9.41, 6.55, 12.15], [-6.72, 9.27, 12.15], [-9.41, 8.73, 13.7], [-9.41, 7.08, 13.7], [-8.07, 6.55, 14.48], [-5.38, 9.27, 14.48], [-8.07, 8.73, 16.03], [-8.07, 7.08, 16.03], [-9.41, 6.55, 16.81], [-6.72, 9.27, 16.81], [-9.41, 8.71, 18.34], [-9.42, 7.06, 18.39], [-8.06, 10.86, 19.12], [-8.09, 9.23, 19.13], [-8.01, 8.62, 20.67], [-8.06, 6.99, 20.75], [-9.39, 6.29, 21.42], [-6.71, 9.14, 21.3], [-5.38, 4.23, 6.99], [-2.69, 7.11, 6.77], [-4.03, 6.56, 7.4], [-4.04, 4.9, 7.47], [-4.03, 8.72, 9.09], [-4.03, 7.09, 9.06], [-2.69, 6.56, 9.81], [-2.69, 4.9, 9.82], [-5.38, 4.37, 11.37], [-2.69, 7.08, 11.37], [-4.03, 6.55, 12.15], [-4.03, 4.9, 12.15], [-4.03, 8.73, 13.7], [-4.03, 7.08, 13.7], [-2.69, 6.55, 14.48], [-2.69, 4.9, 14.48], [-5.38, 4.37, 16.03], [-2.69, 7.08, 16.03], [-4.03, 6.55, 16.81], [-4.03, 4.9, 16.81], [-4.04, 8.73, 18.32], [-4.03, 7.08, 18.34], [-5.39, 6.55, 19.06], [-5.38, 4.91, 19.07], [-5.38, 4.36, 20.55], [-2.71, 7.11, 20.62], [-4.03, 6.49, 21.16], [-4.13, 4.98, 21.46], [-5.38, 8.59, 6.99], [-5.38, 7.11, 6.77], [-6.72, 6.56, 7.4], [-6.72, 4.9, 7.47], [-6.72, 8.72, 9.09], [-6.72, 7.09, 9.06], [-5.38, 6.56, 9.81], [-5.38, 4.9, 9.82], [-5.38, 8.73, 11.37], [-5.38, 7.08, 11.37], [-6.72, 6.55, 12.15], [-6.72, 4.9, 12.15], [-6.72, 8.73, 13.7], [-6.72, 7.08, 13.7], [-5.38, 6.55, 14.48], [-5.38, 4.9, 14.48], [-5.38, 8.73, 16.03], [-5.38, 7.08, 16.03], [-6.72, 6.55, 16.81], [-6.72, 4.9, 16.81], [-6.72, 8.73, 18.35], [-6.74, 7.08, 18.36], [-8.06, 6.5, 19.13], [-5.35, 9.25, 19.12], [-5.35, 8.71, 20.71], [-5.36, 7.08, 20.64], [-6.67, 6.5, 21.39], [-6.61, 4.88, 21.47], [-2.69, 4.23, 6.99], [-2.69, 2.74, 6.77], [-1.35, 6.56, 7.4], [-1.35, 4.9, 7.47], [-4.03, 4.35, 9.09], [-4.03, 2.72, 9.06], [-2.69, 2.19, 9.81], [-0.0, 4.9, 9.82], [-2.69, 4.37, 11.37], [-2.69, 2.72, 11.37], [-1.34, 6.55, 12.15], [-1.34, 4.9, 12.15], [-4.03, 4.37, 13.7], [-4.03, 2.72, 13.7], [-2.69, 2.18, 14.48], [-0.0, 4.9, 14.48], [-2.69, 4.37, 16.03], [-2.69, 2.72, 16.03], [-1.34, 6.55, 16.81], [-1.34, 4.9, 16.81], [-4.02, 4.37, 18.32], [-4.03, 2.72, 18.35], [-2.68, 6.53, 19.06], [-2.72, 4.91, 19.12], [-2.7, 4.44, 20.74], [-2.74, 2.81, 20.73], [-1.41, 6.52, 21.4], [-1.36, 5.01, 21.32], [-10.76, 12.96, 6.99], [-10.76, 11.48, 6.77], [1.34, 2.2, 7.4], [-12.1, 9.27, 7.47], [1.34, 4.35, 9.09], [1.34, 2.72, 9.06], [-10.76, 10.93, 9.81], [-10.75, 9.27, 9.82], [-10.75, 13.1, 11.37], [-10.75, 11.45, 11.37], [-12.1, 10.92, 12.15], [-12.1, 9.27, 12.15], [1.34, 4.37, 13.7], [1.34, 2.72, 13.7], [-10.75, 10.92, 14.48], [-10.75, 9.27, 14.48], [-10.75, 13.1, 16.03], [-10.75, 11.45, 16.03], [-12.1, 10.92, 16.81], [-12.1, 9.27, 16.81], [1.34, 4.39, 18.36], [1.36, 2.73, 18.38], [-0.0, 2.21, 19.11], [-0.01, 0.56, 19.16], [0.02, 0.06, 20.76], [-10.74, 11.46, 20.76], [-12.09, 10.82, 21.21], [-12.09, 9.32, 21.38], [-0.0, 4.23, 6.99], [-0.0, 2.74, 6.77], [-1.35, 2.2, 7.4], [1.34, 4.9, 7.47], [-1.34, 4.35, 9.09], [-1.35, 2.72, 9.06], [-0.0, 2.19, 9.81], [-0.0, 0.54, 9.82], [-0.0, 4.37, 11.37], [-0.0, 2.72, 11.37], [-1.34, 2.18, 12.15], [1.34, 4.9, 12.15], [-1.34, 4.37, 13.7], [-1.34, 2.72, 13.7], [-0.0, 2.18, 14.48], [-0.0, 0.53, 14.48], [-0.0, 4.37, 16.03], [-0.0, 2.72, 16.03], [-1.34, 2.18, 16.81], [1.34, 4.9, 16.81], [-1.34, 4.39, 18.36], [-1.34, 2.74, 18.38], [-2.7, 2.21, 19.12], [0.02, 4.95, 19.14], [-0.02, 4.51, 20.73], [0.05, 2.84, 20.72], [-1.35, 2.41, 21.33], [1.35, 5.16, 21.53], [-12.07, 9.14, 39.31], [2.11, 4.37, 39.22], [-1.16, 3.72, 39.22], [-10.73, 11.32, 37.91], [-0.87, 1.86, 37.91], [0.92, 2.22, 36.61], [0.02, 5.87, 36.61], [-12.07, 9.14, 35.35], [0.47, 4.05, 35.36], [2.27, 4.41, 34.07], [-1.32, 3.68, 34.07], [-10.73, 11.32, 32.81], [-0.87, 1.86, 32.81], [0.92, 2.23, 31.53], [0.03, 5.86, 31.53], [-12.07, 9.14, 30.26], [0.47, 4.04, 30.26], [2.27, 4.41, 28.98], [-1.32, 3.68, 28.98], [-10.74, 11.32, 27.78], [-0.98, 1.83, 27.74], [0.85, 2.18, 26.61], [-0.06, 5.78, 26.38], [-12.09, 9.13, 25.43], [0.44, 3.83, 25.21], [2.36, 4.06, 24.23], [-1.26, 3.2, 23.74], [-1.12, 1.1, 23.05], [-7.59, 6.23, 39.31], [-6.85, 10.19, 39.22], [-10.12, 9.55, 39.22], [-6.25, 8.41, 37.91], [-9.83, 7.69, 37.91], [-8.04, 8.04, 36.61], [-8.94, 11.7, 36.61], [-7.59, 6.23, 35.35], [-8.49, 9.87, 35.36], [-6.7, 10.23, 34.07], [-10.28, 9.5, 34.07], [-6.25, 8.41, 32.81], [-9.83, 7.68, 32.81], [-8.04, 8.05, 31.53], [-8.94, 11.69, 31.53], [-7.59, 6.23, 30.26], [-8.49, 9.87, 30.26], [-6.7, 10.23, 28.98], [-10.28, 9.5, 28.98], [-6.19, 8.43, 27.69], [-9.73, 7.72, 27.75], [-7.96, 8.14, 26.4], [-8.87, 11.72, 26.62], [-7.57, 6.35, 25.05], [-8.48, 10.06, 25.23], [-9.44, 6.43, 23.76], [-10.38, 9.8, 24.25], [-9.58, 8.48, 22.93], [-3.11, 3.32, 39.31], [-2.37, 7.28, 39.22], [-5.64, 6.63, 39.22], [-1.77, 5.5, 37.91], [-5.35, 4.77, 37.91], [-3.56, 5.13, 36.61], [-4.46, 8.79, 36.61], [-3.11, 3.32, 35.35], [-4.01, 6.96, 35.36], [-2.22, 7.32, 34.07], [-5.8, 6.59, 34.07], [-1.77, 5.5, 32.81], [-5.35, 4.77, 32.81], [-3.56, 5.14, 31.53], [-4.46, 8.78, 31.53], [-3.11, 3.32, 30.26], [-4.01, 6.96, 30.26], [-2.22, 7.32, 28.98], [-5.8, 6.59, 28.98], [-1.82, 5.48, 27.68], [-5.35, 4.78, 27.64], [-3.55, 5.1, 26.31], [-4.45, 8.81, 26.32], [-3.12, 3.2, 25.02], [-3.98, 6.96, 25.01], [-2.2, 7.3, 23.7], [-5.81, 6.7, 23.75], [-5.36, 4.83, 22.65]], "relaxed_positions_A": [[-10.76, 8.59, 6.99], [-10.76, 7.11, 6.77], [-9.41, 10.93, 7.4], [-9.41, 9.27, 7.47], [-12.1, 8.72, 9.09], [-9.41, 11.45, 9.06], [-8.07, 10.93, 9.81], [-8.07, 9.27, 9.82], [-10.75, 8.73, 11.37], [-10.75, 7.08, 11.37], [-9.41, 10.92, 12.15], [-9.41, 9.27, 12.15], [-12.1, 8.73, 13.7], [-9.41, 11.45, 13.7], [-8.07, 10.92, 14.48], [-8.07, 9.27, 14.48], [-10.75, 8.73, 16.03], [-10.75, 7.08, 16.03], [-9.41, 10.92, 16.81], [-9.41, 9.27, 16.81], [-12.11, 8.74, 18.39], [-9.41, 11.44, 18.38], [-10.75, 10.9, 19.13], [-10.75, 9.25, 19.15], [-10.82, 8.66, 20.73], [-10.79, 6.99, 20.78], [-9.44, 10.72, 21.37], [-9.4, 9.11, 21.49], [-8.07, 8.59, 6.99], [-8.07, 7.11, 6.77], [-9.41, 6.56, 7.4], [-6.72, 9.27, 7.47], [-9.41, 8.72, 9.09], [-9.41, 7.09, 9.06], [-8.07, 6.56, 9.81], [-5.38, 9.27, 9.82], [-8.07, 8.73, 11.37], [-8.07, 7.08, 11.37], [-9.41, 6.55, 12.15], [-6.72, 9.27, 12.15], [-9.41, 8.73, 13.7], [-9.41, 7.08, 13.7], [-8.07, 6.55, 14.48], [-5.38, 9.27, 14.48], [-8.07, 8.73, 16.03], [-8.07, 7.08, 16.03], [-9.41, 6.55, 16.81], [-6.72, 9.27, 16.81], [-9.42, 8.71, 18.36], [-9.42, 7.06, 18.39], [-8.07, 10.86, 19.15], [-8.09, 9.23, 19.12], [-8.03, 8.61, 20.69], [-8.06, 6.97, 20.75], [-9.4, 6.27, 21.46], [-6.71, 9.13, 21.28], [-5.38, 4.23, 6.99], [-2.69, 7.11, 6.77], [-4.03, 6.56, 7.4], [-4.04, 4.9, 7.47], [-4.03, 8.72, 9.09], [-4.03, 7.09, 9.06], [-2.69, 6.56, 9.81], [-2.69, 4.9, 9.82], [-5.38, 4.37, 11.37], [-2.69, 7.08, 11.37], [-4.03, 6.55, 12.15], [-4.03, 4.9, 12.15], [-4.03, 8.73, 13.7], [-4.03, 7.08, 13.7], [-2.69, 6.55, 14.48], [-2.69, 4.9, 14.48], [-5.38, 4.37, 16.03], [-2.69, 7.08, 16.03], [-4.03, 6.55, 16.81], [-4.03, 4.9, 16.81], [-4.04, 8.73, 18.33], [-4.03, 7.08, 18.33], [-5.38, 6.55, 19.08], [-5.38, 4.91, 19.07], [-5.38, 4.37, 20.57], [-2.71, 7.11, 20.62], [-4.03, 6.5, 21.22], [-4.13, 4.98, 21.46], [-5.38, 8.59, 6.99], [-5.38, 7.11, 6.77], [-6.72, 6.56, 7.4], [-6.72, 4.9, 7.47], [-6.72, 8.72, 9.09], [-6.72, 7.09, 9.06], [-5.38, 6.56, 9.81], [-5.38, 4.9, 9.82], [-5.38, 8.73, 11.37], [-5.38, 7.08, 11.37], [-6.72, 6.55, 12.15], [-6.72, 4.9, 12.15], [-6.72, 8.73, 13.7], [-6.72, 7.08, 13.7], [-5.38, 6.55, 14.48], [-5.38, 4.9, 14.48], [-5.38, 8.73, 16.03], [-5.38, 7.08, 16.03], [-6.72, 6.55, 16.81], [-6.72, 4.9, 16.81], [-6.72, 8.73, 18.37], [-6.73, 7.08, 18.36], [-8.06, 6.5, 19.14], [-5.35, 9.24, 19.11], [-5.35, 8.7, 20.73], [-5.36, 7.07, 20.63], [-6.67, 6.49, 21.42], [-6.61, 4.88, 21.47], [-2.69, 4.23, 6.99], [-2.69, 2.74, 6.77], [-1.35, 6.56, 7.4], [-1.35, 4.9, 7.47], [-4.03, 4.35, 9.09], [-4.03, 2.72, 9.06], [-2.69, 2.19, 9.81], [0.0, 4.9, 9.82], [-2.69, 4.37, 11.37], [-2.69, 2.72, 11.37], [-1.34, 6.55, 12.15], [-1.34, 4.9, 12.15], [-4.03, 4.37, 13.7], [-4.03, 2.72, 13.7], [-2.69, 2.18, 14.48], [0.0, 4.9, 14.48], [-2.69, 4.37, 16.03], [-2.69, 2.72, 16.03], [-1.34, 6.55, 16.81], [-1.34, 4.9, 16.81], [-4.02, 4.37, 18.34], [-4.03, 2.72, 18.35], [-2.68, 6.54, 19.08], [-2.72, 4.92, 19.11], [-2.7, 4.45, 20.77], [-2.74, 2.82, 20.72], [-1.41, 6.54, 21.42], [-1.36, 5.03, 21.31], [-10.76, 12.96, 6.99], [-10.76, 11.48, 6.77], [1.34, 2.2, 7.4], [-12.1, 9.27, 7.47], [1.34, 4.35, 9.09], [1.34, 2.72, 9.06], [-10.76, 10.93, 9.81], [-10.75, 9.27, 9.82], [-10.75, 13.1, 11.37], [-10.75, 11.45, 11.37], [-12.1, 10.92, 12.15], [-12.1, 9.27, 12.15], [1.34, 4.37, 13.7], [1.34, 2.72, 13.7], [-10.75, 10.92, 14.48], [-10.75, 9.27, 14.48], [-10.75, 13.1, 16.03], [-10.75, 11.45, 16.03], [-12.1, 10.92, 16.81], [-12.1, 9.27, 16.81], [1.35, 4.39, 18.38], [1.36, 2.72, 18.38], [0.0, 2.21, 19.14], [-0.01, 0.55, 19.16], [0.01, 0.06, 20.8], [-10.73, 11.46, 20.77], [-12.09, 10.83, 21.28], [-12.09, 9.32, 21.39], [-0.0, 4.23, 6.99], [-0.0, 2.74, 6.77], [-1.35, 2.2, 7.4], [1.34, 4.9, 7.47], [-1.34, 4.35, 9.09], [-1.35, 2.72, 9.06], [-0.0, 2.19, 9.81], [0.0, 0.54, 9.82], [0.0, 4.37, 11.37], [0.0, 2.72, 11.37], [-1.34, 2.18, 12.15], [1.34, 4.9, 12.15], [-1.34, 4.37, 13.7], [-1.34, 2.72, 13.7], [0.0, 2.18, 14.48], [0.0, 0.53, 14.48], [0.0, 4.37, 16.03], [0.0, 2.72, 16.03], [-1.34, 2.18, 16.81], [1.34, 4.9, 16.81], [-1.34, 4.4, 18.38], [-1.34, 2.74, 18.38], [-2.7, 2.22, 19.14], [0.02, 4.95, 19.13], [-0.01, 4.52, 20.76], [0.06, 2.84, 20.72], [-1.35, 2.42, 21.37], [1.34, 5.16, 21.53], [-12.06, 9.15, 39.32], [2.13, 4.38, 39.22], [-1.14, 3.73, 39.23], [-10.71, 11.33, 37.92], [-0.85, 1.87, 37.92], [0.94, 2.23, 36.62], [0.04, 5.88, 36.61], [-12.06, 9.15, 35.36], [0.49, 4.06, 35.37], [2.28, 4.42, 34.08], [-1.3, 3.69, 34.08], [-10.71, 11.33, 32.82], [-0.85, 1.87, 32.82], [0.94, 2.23, 31.53], [0.04, 5.87, 31.53], [-12.06, 9.15, 30.27], [0.49, 4.05, 30.27], [2.28, 4.42, 28.98], [-1.3, 3.69, 28.98], [-10.71, 11.33, 27.79], [-0.95, 1.84, 27.75], [0.88, 2.2, 26.6], [-0.04, 5.79, 26.39], [-12.07, 9.15, 25.4], [0.49, 3.86, 25.23], [2.38, 4.08, 24.19], [-1.26, 3.23, 23.71], [-1.16, 1.13, 23.09], [-7.58, 6.24, 39.32], [-6.84, 10.2, 39.22], [-10.11, 9.55, 39.23], [-6.23, 8.42, 37.92], [-9.82, 7.69, 37.92], [-8.02, 8.05, 36.62], [-8.92, 11.7, 36.61], [-7.58, 6.24, 35.36], [-8.47, 9.88, 35.37], [-6.68, 10.24, 34.08], [-10.26, 9.51, 34.08], [-6.23, 8.42, 32.82], [-9.82, 7.69, 32.82], [-8.02, 8.06, 31.53], [-8.92, 11.69, 31.53], [-7.58, 6.24, 30.27], [-8.47, 9.87, 30.27], [-6.68, 10.24, 28.98], [-10.26, 9.51, 28.98], [-6.18, 8.44, 27.7], [-9.73, 7.72, 27.76], [-7.95, 8.14, 26.4], [-8.86, 11.73, 26.6], [-7.55, 6.36, 25.07], [-8.48, 10.06, 25.24], [-9.41, 6.4, 23.75], [-10.35, 9.84, 24.18], [-9.56, 8.44, 22.97], [-3.09, 3.33, 39.32], [-2.36, 7.29, 39.22], [-5.62, 6.64, 39.23], [-1.75, 5.51, 37.92], [-5.34, 4.78, 37.92], [-3.54, 5.14, 36.62], [-4.44, 8.79, 36.61], [-3.1, 3.33, 35.36], [-3.99, 6.97, 35.37], [-2.2, 7.33, 34.08], [-5.78, 6.6, 34.08], [-1.75, 5.51, 32.82], [-5.34, 4.78, 32.82], [-3.54, 5.14, 31.53], [-4.44, 8.78, 31.53], [-3.09, 3.33, 30.27], [-3.99, 6.96, 30.27], [-2.2, 7.33, 28.98], [-5.78, 6.6, 28.98], [-1.8, 5.49, 27.7], [-5.33, 4.78, 27.66], [-3.54, 5.11, 26.32], [-4.44, 8.82, 26.32], [-3.1, 3.2, 25.04], [-3.97, 6.96, 25.05], [-2.19, 7.29, 23.69], [-5.8, 6.71, 23.74], [-5.36, 4.82, 22.68]], "largest_force_eV_per_A": 0.025}, "notes_on_the_results": {"warnings": ["BeSe's bare levels, and so the dipole, are those of its partly filled plane, and may be far from a real surface's. So may the line-up, where the crystals hardly bond."]}, "run_times": ["structure search with the learned potential PET-MAD and D3 (280 atoms): 544 s on 16 vCPUs (AMD EPYC).", "r²SCAN+rVV10 potentials and edges of a bulk crystal in our DFT code, 2 runs (2 to 4 atoms): 3 to 5 s each on 16 vCPUs (AMD EPYC, Intel Xeon).", "HSE06 band edges of a bulk crystal in our DFT code, 2 runs (2 to 4 atoms): 4 to 9 s each on 16 vCPUs (AMD EPYC).", "r²SCAN+rVV10 relaxation of a slab in our DFT code, 5 runs (84 to 280 atoms): 103 to 975 s each on 16 vCPUs (AMD EPYC, Intel Xeon).", "r²SCAN+rVV10 single point of a slab in our DFT code, 5 runs (84 to 280 atoms): 66 to 215 s each on 16 vCPUs (AMD EPYC, Intel Xeon)."]}